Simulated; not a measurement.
{"material": "Pmmn RuB₂(110) on Cmme Pb₂OClF(001)", "family": "metals on semiconductors and insulators", "design": {"substrate": "Pb2OClF", "film": "RuB2", "fit": 1}, "method": "One abrupt interface between two stoichiometric slabs in vacuum, at 0 K, with the film strained to the substrate. Indices are on the axes of each space group's standard setting. Each crystal was relaxed beforehand in r²SCAN+rVV10 in VASP. The learned potential PET-MAD ranked its faces and endings, and with D3 chose the arrangement, and but for magnetic metals and some other magnets set the film's thinning and inner displacements and each slab's far face, which DFT holds as they are. r²SCAN+rVV10 in our DFT code (PAW, 480 eV, dipole correction) relaxed up to 6 Å on each side of the interface, and the same atoms of each slab alone, for up to three pairs of endings. The values are those of the pair with the highest work of separation less the cost of its two cuts, which is the potential's less what the bare slabs gain in DFT. Band edges are those of the unstrained bulk crystals in HSE06, plus any spin–orbit shift from r²SCAN in VASP, lined up by the atoms' potentials in each slab's middle, and followed to the interface along any field there.", "check_against_measurements": {"summary": "The barriers were compared with published measurements on 249 pairs, whatever face was measured and with a pair's two barriers related by its measured gap, and were 0.45 eV off for electrons and 0.53 for holes (root mean square), with the largest misses on wide gaps. Their differences between two substrates under one metal beat predicting none, though for electrons only narrowly without the gaps of over 5 eV, but those between two metals on one substrate didn't: they were 0.44 eV off against 0.38, though 70% of those measured at 0.2 eV or more had the right sign. The works were compared with those of 62 pairs, mostly from liquid drops on ceramics or glass and then raised by 28% (the median by which the solid metals' calculated surface energies exceed their liquids' measured surface tensions), and were 0.76 J/m² too high on average, most of all on nitrides, SiC and diamond, and their differences were worse than predicting none (1.04 against 0.54 J/m²). The dipole is unchecked. Where two metals' barriers were calculated to differ by 0.65 eV or more, the measured difference was typically a third of that, so a ranking of metals is the calculation's, and may not hold in real contacts. The 25 electron barriers that were calculated at 0.6 eV or less, with 1.5 eV or more for holes, were 0.5 eV too low on average. About a fifth of the library was added after this comparison: most of its magnets, ordered alloys and semimetals, every crystal of over 24 atoms, and those with Pr, Nd or a noble gas. Eleven electron barriers with those metals, seven of them Cr's, were then 0.77 eV off, or 0.43 without Cr on BN, which was 2.2 eV too low. Three more were stopped unfinished.", "properties": {"electron barrier": {"bar": "missed, with an error in a change of substrate of 0.63 eV, against a bar of 0.40 and 1.31 for predicting no change", "least_change_taken_as_resolved": "0.65 eV"}, "hole barrier": {"bar": "missed, with an error in a change of substrate of 0.80 eV, against a bar of 0.40 and 1.71 for predicting no change", "least_change_taken_as_resolved": "0.8 eV"}}, "failed": {"a barrier's change between two metals on one substrate": "an error of 0.44 eV, against a bar of 0.40 and 0.38 for predicting no change", "work of separation": "an error in a change of 1.04 J/m², against a bar of 0.45 and 0.54 for predicting no change"}}, "known_limit": "Against measurements of liquid metals on crystals with a gap, this method's works of separation did worse than predicting no change. They are those of ideal, clean faces, and can be many times the measured ones, above all on diamond, SiC and nitrides. Our DFT code often warns that a k-mesh, which is shifted off Γ, lacks the crystal's symmetry. For 107 bulk crystals with that warning, the HSE06 gaps were within 0.1 eV of VASP's. Its effect on the slabs is untested.", "warnings": ["Nothing tests how far the two crystals would react in time, or whether this interface could be grown. Other faces, endings or oxygen contents can give very different values."], "caution": "Some of these results are doubtful; see the notes after them.", "substrate": {"formula": "Pb2OClF", "space_group": "Cmme", "lattice_lengths_A": [5.727, 12.467, 5.735], "face": "(001)", "cells_in_the_ending": 1, "outer_planes_before_relaxing": "F, Pb₂Cl at 1.6 Å, O₂ at 2.9 Å (the cut goes through a plane of F₂, and leaves it partly filled, with F)", "on_the_relaxed_bare_face": "each element's outermost atom lies at a depth of 0.0 Å for F, 1.4 Å for Pb, 1.5 Å for Cl and 2.6 Å for O", "hse06_gap_eV": 3.34, "r2scan_rvv10_gap_without_spin_orbit_coupling_eV": 2.87, "spin_orbit_coupling_included": true, "bare_ionisation_energy_eV": 7.14, "bare_electron_affinity_eV": 3.81}, "film": {"formula": "RuB2", "space_group": "Pmmn", "lattice_lengths_A": [2.861, 4.645, 4.038], "face": "(110)", "cells_in_the_ending": 1, "outer_planes_before_relaxing": "B₂, Ru₂ at 0.5 Å, B₂ at 1.0 Å, B₂ at 2.4 Å", "on_the_relaxed_bare_face": "each element's outermost atom lies at a depth of 0.0 Å for B and 0.3 Å for Ru", "note": "The lattice lengths are the unstrained crystal's, and the bare levels the strained film's.", "bare_work_function_eV": 5.07}, "fit": "3 cells of RuB₂(110) on 2 of Pb₂OClF(001), with [1-10] along [100], in 71.4 Å² and 170 atoms; the film is strained by +5.0% and +2.9% in the plane and −2.3% along its normal", "values": {"electron_barrier_eV": 0.9, "hole_barrier_eV": 2.44, "work_of_separation_J_per_m2": 0.99, "shortest_distance_across_A": 1.43, "interface_dipole_eV": 0.36}, "standard_errors": {}, "definitions": {"electron_barrier_eV": "The substrate's conduction edge less the Fermi level.", "hole_barrier_eV": "The Fermi level less the substrate's valence edge.", "work_of_separation_J_per_m2": "The energy to part the interface into two relaxed slabs, with the film still strained.", "shortest_distance_across_A": "The shortest distance between an atom of the substrate and one of the film.", "interface_dipole_eV": "How far joining raises the film's levels against the substrate's, from where a common vacuum level puts them."}, "search": ["the learned potential PET-MAD, with D3's dispersion, relaxed 32 placings, and has a work of separation of 1.06 J/m² for this one", "Pb₂OClF ends, before relaxing and in one cell of its face, in F, Pb₂Cl at 1.6 Å, O₂ at 2.9 Å (the cut goes through a plane of F₂, and leaves it partly filled, with F)", "RuB₂ ends, before relaxing and in one cell of its face, in B₂, Ru₂ at 0.5 Å, B₂ at 1.0 Å, B₂ at 2.4 Å"], "other_endings": [], "bonding": "shortest distance across 1.43 Å (B–F, the film's atom first); contacts within 1.17 times their covalent radii and 0.7 Å of both atoms' shortest: B–F 2.8 per nm² at 1.43–1.44 Å, Ru–Cl 1.4 per nm² at 2.72 Å, Ru–Pb 5.6 per nm² at 3.00–3.21 Å", "structure": {"cell_A": [[5.727, 0.0, 0.0], [0.0, 12.467, 0.0], [0.0, 0.0, 48.0]], "symbols": "F Cl Pb Pb O O Pb Pb Cl F F Cl Pb Pb O O Pb Pb Cl F F Cl Pb Pb O O Pb Pb Cl F F Cl Pb Pb O O Pb Pb Cl F F Cl Pb Pb O O Pb Pb Cl F F Cl Pb Pb O O Pb Pb Cl F F Cl Pb Pb O O Pb Pb Cl F F Cl Pb Pb O O Pb Pb Cl F B B Ru Ru B B B B Ru Ru B B B B Ru Ru B B B B Ru Ru B B B B Ru Ru B B B B Ru Ru B B B B Ru Ru B B B B Ru Ru B B B B Ru Ru B B B B Ru Ru B B B B Ru Ru B B B B Ru Ru B B B B Ru Ru B B B B Ru Ru B B B B Ru Ru B B", "substrate_atoms": 80, "positions_from_the_learned_potential_A": [[1.46, 12.45, 7.07], [0.0, 3.12, 8.59], [2.74, 1.28, 8.46], [2.99, 4.95, 8.46], [1.43, 0.0, 9.82], [4.29, 0.0, 9.66], [0.05, 4.93, 11.03], [5.68, 1.3, 11.03], [2.87, 3.13, 11.0], [1.43, 0.0, 12.65], [4.29, 0.0, 12.65], [0.0, 3.12, 14.24], [2.86, 1.3, 14.25], [2.86, 4.93, 14.25], [1.43, 0.0, 15.52], [4.29, 0.0, 15.52], [0.0, 4.93, 16.79], [0.0, 1.3, 16.79], [2.86, 3.12, 16.8], [1.43, 0.0, 18.39], [4.29, 0.0, 18.39], [0.0, 3.12, 19.97], [2.86, 1.3, 19.98], [2.86, 4.93, 19.98], [1.43, 0.0, 21.25], [4.29, 0.0, 21.25], [0.0, 4.93, 22.53], [0.0, 1.3, 22.53], [2.86, 3.12, 22.53], [1.43, 0.0, 24.12], [4.29, 0.0, 24.12], [5.7, 3.14, 25.61], [2.81, 1.37, 25.68], [2.89, 4.98, 25.74], [1.34, 0.16, 27.07], [4.21, 0.12, 27.05], [0.06, 5.04, 28.26], [5.66, 1.54, 28.22], [2.81, 3.05, 28.1], [5.33, 11.46, 29.27], [4.33, 6.22, 7.07], [2.86, 9.35, 8.59], [5.61, 7.52, 8.46], [0.13, 11.18, 8.46], [4.3, 6.24, 9.82], [1.43, 6.23, 9.66], [2.91, 11.16, 11.03], [2.81, 7.54, 11.03], [0.01, 9.36, 11.0], [4.29, 6.23, 12.65], [1.43, 6.23, 12.65], [2.86, 9.35, 14.24], [0.0, 7.54, 14.25], [0.0, 11.16, 14.25], [4.29, 6.23, 15.52], [1.43, 6.23, 15.52], [2.86, 11.16, 16.79], [2.86, 7.54, 16.79], [0.0, 9.35, 16.8], [4.29, 6.23, 18.39], [1.43, 6.23, 18.39], [2.86, 9.35, 19.97], [0.0, 7.54, 19.98], [0.0, 11.16, 19.98], [4.29, 6.23, 21.25], [1.43, 6.23, 21.25], [2.86, 11.16, 22.53], [2.86, 7.54, 22.53], [0.0, 9.35, 22.53], [4.29, 6.23, 24.12], [1.43, 6.23, 24.12], [2.88, 9.41, 25.62], [0.06, 7.55, 25.67], [5.66, 11.29, 25.79], [4.34, 6.29, 27.0], [1.48, 6.32, 26.97], [2.76, 11.37, 28.37], [2.98, 7.78, 28.15], [0.2, 8.85, 28.55], [2.52, 5.66, 29.34], [0.5, 2.88, 40.93], [3.36, 1.66, 40.93], [5.35, 0.85, 40.63], [2.5, 3.7, 40.64], [1.68, 1.67, 40.49], [4.54, 2.88, 40.48], [2.08, 2.86, 38.76], [4.94, 1.7, 38.77], [1.27, 0.85, 38.3], [4.13, 3.7, 38.3], [3.31, 1.71, 37.88], [0.45, 2.85, 37.89], [3.68, 2.85, 36.4], [0.82, 1.7, 36.4], [2.88, 0.85, 35.95], [5.72, 3.71, 35.96], [4.91, 1.71, 35.51], [2.05, 2.86, 35.52], [5.29, 2.85, 34.04], [2.43, 1.72, 34.03], [4.48, 0.85, 33.59], [1.61, 3.72, 33.6], [0.81, 1.72, 33.18], [3.67, 2.86, 33.17], [1.26, 2.93, 31.49], [4.11, 1.64, 31.46], [0.48, 0.9, 31.3], [3.35, 3.68, 31.3], [2.43, 1.69, 30.97], [5.3, 2.88, 31.01], [0.5, 7.04, 40.93], [3.36, 5.82, 40.93], [5.35, 5.0, 40.63], [2.5, 7.86, 40.64], [1.68, 5.82, 40.49], [4.54, 7.04, 40.48], [2.08, 7.01, 38.76], [4.94, 5.85, 38.77], [1.27, 5.01, 38.3], [4.13, 7.86, 38.3], [3.31, 5.86, 37.88], [0.45, 7.0, 37.89], [3.68, 7.0, 36.4], [0.82, 5.86, 36.4], [2.88, 5.0, 35.95], [5.72, 7.87, 35.96], [4.91, 5.87, 35.51], [2.05, 7.01, 35.52], [5.27, 7.01, 34.04], [2.41, 5.87, 34.02], [4.45, 5.02, 33.62], [1.58, 7.86, 33.59], [0.78, 5.87, 33.14], [3.65, 7.02, 33.15], [1.18, 7.0, 31.52], [3.98, 5.86, 31.6], [0.25, 5.04, 31.29], [3.24, 7.92, 31.3], [2.39, 5.84, 30.77], [5.18, 7.04, 30.97], [0.5, 11.2, 40.93], [3.36, 9.98, 40.93], [5.35, 9.16, 40.63], [2.5, 12.02, 40.64], [1.68, 9.98, 40.49], [4.54, 11.2, 40.48], [2.08, 11.17, 38.76], [4.94, 10.01, 38.77], [1.27, 9.16, 38.3], [4.13, 12.01, 38.3], [3.31, 10.02, 37.88], [0.45, 11.16, 37.89], [3.68, 11.16, 36.4], [0.82, 10.02, 36.4], [2.88, 9.16, 35.95], [5.72, 12.02, 35.96], [4.91, 10.03, 35.51], [2.05, 11.17, 35.52], [5.29, 11.16, 34.02], [2.41, 10.03, 34.03], [4.49, 9.18, 33.57], [1.57, 12.02, 33.62], [0.79, 10.01, 33.1], [3.66, 11.16, 33.14], [1.11, 11.2, 31.55], [4.05, 10.06, 31.51], [0.36, 9.13, 31.17], [3.11, 12.04, 31.29], [2.35, 9.99, 31.0], [5.24, 11.25, 30.69]], "relaxed_positions_A": [[1.46, 12.45, 7.07], [0.0, 3.12, 8.59], [2.74, 1.28, 8.46], [2.99, 4.95, 8.46], [1.43, 0.0, 9.82], [4.29, 0.0, 9.66], [0.05, 4.93, 11.03], [5.68, 1.3, 11.03], [2.87, 3.13, 11.0], [1.43, 0.0, 12.65], [4.29, 0.0, 12.65], [0.0, 3.12, 14.24], [2.86, 1.3, 14.25], [2.86, 4.93, 14.25], [1.43, 0.0, 15.52], [4.29, 0.0, 15.52], [0.0, 4.93, 16.79], [0.0, 1.3, 16.79], [2.86, 3.12, 16.8], [1.43, 0.0, 18.39], [4.29, 0.0, 18.39], [0.0, 3.12, 19.97], [2.86, 1.3, 19.98], [2.86, 4.93, 19.98], [1.43, 0.0, 21.25], [4.29, 0.0, 21.25], [0.0, 4.93, 22.53], [0.0, 1.3, 22.53], [2.86, 3.12, 22.53], [1.43, 0.0, 24.12], [4.29, 0.0, 24.12], [5.72, 3.08, 25.54], [2.84, 1.39, 25.65], [2.91, 4.99, 25.75], [1.38, 0.14, 27.03], [4.25, 0.12, 27.01], [0.09, 5.02, 28.25], [5.7, 1.52, 28.17], [2.85, 3.02, 28.08], [5.37, 11.45, 29.26], [4.33, 6.22, 7.07], [2.86, 9.35, 8.59], [5.61, 7.52, 8.46], [0.13, 11.18, 8.46], [4.3, 6.24, 9.82], [1.43, 6.23, 9.66], [2.91, 11.16, 11.03], [2.81, 7.54, 11.03], [0.01, 9.36, 11.0], [4.29, 6.23, 12.65], [1.43, 6.23, 12.65], [2.86, 9.35, 14.24], [0.0, 7.54, 14.25], [0.0, 11.16, 14.25], [4.29, 6.23, 15.52], [1.43, 6.23, 15.52], [2.86, 11.16, 16.79], [2.86, 7.54, 16.79], [0.0, 9.35, 16.8], [4.29, 6.23, 18.39], [1.43, 6.23, 18.39], [2.86, 9.35, 19.97], [0.0, 7.54, 19.98], [0.0, 11.16, 19.98], [4.29, 6.23, 21.25], [1.43, 6.23, 21.25], [2.86, 11.16, 22.53], [2.86, 7.54, 22.53], [0.0, 9.35, 22.53], [4.29, 6.23, 24.12], [1.43, 6.23, 24.12], [2.88, 9.37, 25.55], [0.08, 7.56, 25.68], [5.69, 11.28, 25.77], [4.37, 6.28, 27.03], [1.5, 6.33, 26.98], [2.81, 11.34, 28.3], [3.01, 7.79, 28.15], [0.22, 8.87, 28.47], [2.56, 5.64, 29.33], [0.47, 2.92, 40.92], [3.33, 1.7, 40.92], [5.32, 0.88, 40.62], [2.47, 3.74, 40.62], [1.65, 1.7, 40.48], [4.51, 2.92, 40.47], [2.05, 2.89, 38.75], [4.91, 1.73, 38.76], [1.24, 0.89, 38.29], [4.1, 3.74, 38.29], [3.28, 1.74, 37.87], [0.42, 2.88, 37.88], [3.65, 2.88, 36.39], [0.79, 1.74, 36.39], [2.85, 0.88, 35.94], [5.69, 3.75, 35.95], [4.88, 1.75, 35.5], [2.02, 2.9, 35.51], [5.25, 2.89, 34.02], [2.39, 1.74, 34.01], [4.44, 0.9, 33.57], [1.57, 3.75, 33.59], [0.78, 1.75, 33.16], [3.63, 2.9, 33.15], [1.23, 2.96, 31.46], [4.09, 1.67, 31.4], [0.44, 0.93, 31.3], [3.29, 3.71, 31.3], [2.41, 1.71, 30.96], [5.28, 2.91, 31.01], [0.47, 7.08, 40.92], [3.33, 5.86, 40.92], [5.32, 5.04, 40.62], [2.47, 7.9, 40.62], [1.65, 5.86, 40.48], [4.51, 7.08, 40.47], [2.05, 7.05, 38.75], [4.91, 5.89, 38.76], [1.24, 5.04, 38.29], [4.1, 7.89, 38.29], [3.28, 5.9, 37.87], [0.42, 7.04, 37.88], [3.65, 7.04, 36.39], [0.79, 5.9, 36.39], [2.85, 5.04, 35.94], [5.69, 7.9, 35.95], [4.88, 5.91, 35.5], [2.02, 7.05, 35.51], [5.25, 7.04, 34.02], [2.38, 5.91, 34.01], [4.41, 5.06, 33.62], [1.54, 7.88, 33.56], [0.77, 5.89, 33.11], [3.63, 7.05, 33.13], [1.17, 7.0, 31.48], [3.97, 5.88, 31.58], [0.23, 5.05, 31.24], [3.24, 7.94, 31.27], [2.39, 5.88, 30.74], [5.19, 7.07, 30.98], [0.47, 11.23, 40.92], [3.33, 10.01, 40.92], [5.32, 9.19, 40.62], [2.47, 12.05, 40.62], [1.65, 10.02, 40.48], [4.51, 11.23, 40.47], [2.05, 11.21, 38.75], [4.91, 10.04, 38.76], [1.24, 9.2, 38.29], [4.1, 12.05, 38.29], [3.28, 10.06, 37.87], [0.42, 11.19, 37.88], [3.65, 11.2, 36.39], [0.79, 10.05, 36.39], [2.85, 9.2, 35.94], [5.69, 12.06, 35.95], [4.88, 10.06, 35.5], [2.02, 11.21, 35.51], [5.25, 11.21, 33.99], [2.39, 10.06, 34.01], [4.45, 9.22, 33.56], [1.54, 12.05, 33.62], [0.77, 10.05, 33.09], [3.64, 11.2, 33.1], [1.09, 11.24, 31.53], [4.04, 10.12, 31.47], [0.35, 9.14, 31.18], [3.09, 12.08, 31.26], [2.33, 10.01, 31.07], [5.24, 11.27, 30.67]], "largest_force_eV_per_A": 0.051}, "notes_on_the_results": {"warnings": ["Pb₂OClF's bare levels, and so the dipole, are those of its partly filled plane, and may be far from a real surface's. So may the line-up, where the crystals hardly bond.", "The joined cell has rearranged, moving an atom of F in Pb₂OClF by 1.6 Å, and another search could end elsewhere."]}, "run_times": ["structure search with the learned potential PET-MAD and D3 (170 atoms): 342 s on 16 vCPUs (AMD EPYC).", "r²SCAN+rVV10 potentials and edges of a bulk crystal in our DFT code (10 atoms): 8 s on 16 vCPUs (AMD EPYC).", "HSE06 band edges of a bulk crystal in our DFT code (10 atoms): 8 s on 16 vCPUs (AMD EPYC).", "r²SCAN+rVV10 relaxation of a slab in our DFT code, 3 runs (80 to 170 atoms): 150 to 693 s each on 16 vCPUs (Intel Xeon).", "r²SCAN+rVV10 single point of a slab in our DFT code (170 atoms): 235 s on 60 vCPUs (AMD EPYC).", "r²SCAN+rVV10 single point of a slab in our DFT code, 2 runs (80 to 90 atoms): 180 to 182 s each on 16 vCPUs (Intel Xeon)."]}